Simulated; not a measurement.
{"series": "The 180° wall on (21-30), an IDB* with a kink every 2½ cells, whose step moves those kinks, in AlN, with Hf in place of Al, with a charge of +1, at (0.333, 0.667, 0) of the non-polar parent's cell", "what_changes": "the biaxial strain", "about": "These values are gathered from the members' own records, and the series may have further members that aren't given here. A pair of members is compared in the methods that have both. The methods disagree on it if two put it in opposite orders, each by more than any stated margin, and it's otherwise too close to tell if one is within that margin. Signs are counted likewise. A percentage is null where the mean size is within the margin. Agreement between methods doesn't show that they're right.", "quantities": [{"quantity": "the defect's binding energy to the wall, in eV", "methods_and_checks": ["Plane-wave PAW DFT at 0 K in the DFT code. The structures are r²SCAN+rVV10's, and the other methods are single points on those, scaled to their own lattices. No measured binding energy was found. In cells of 1.5 to 2.25 times the area, those of 54 cases in wurtzites changed on average by 7% of their mean size (one more took another form), three in PbTiO₃ by 27% and nine in HfO₂ by 23%."], "members": [{"member": "−2%", "r²SCAN+rVV10": 0.014, "r²SCAN": 0.015, "PBEsol": 0.025, "LDA": 0.022, "HSE06": 0.022}, {"member": "0%", "r²SCAN+rVV10": 0.025, "r²SCAN": 0.02, "PBEsol": 0.046, "LDA": 0.047, "HSE06": 0.041}, {"member": "+2%", "r²SCAN+rVV10": 0.093, "r²SCAN": 0.086, "PBEsol": 0.107, "LDA": 0.112, "HSE06": 0.106}, {"member": "+4%", "r²SCAN+rVV10": 0.133, "r²SCAN": 0.126, "PBEsol": 0.14, "LDA": 0.147, "HSE06": 0.142}], "agreement": {"margin": 0.02, "all methods": {"on_each_member's_sign": {"agree": 2, "disagree": 0, "too_close_to_tell": 2}, "on_each_pair's_order": {"agree": 5, "disagree": 0, "too_close_to_tell": 1}}, "r²SCAN against r²SCAN+rVV10": {"on_each_member's_sign": {"agree": 2, "disagree": 0, "too_close_to_tell": 2}, "on_each_pair's_order": {"agree": 5, "disagree": 0, "too_close_to_tell": 1}, "mean_difference": -0.0045, "mean_absolute_difference_as_percent_of_the_mean_size": 7.5, "mean_absolute_difference_in_changes_between_members_as_percent_of_their_mean_size": 6.1}, "PBEsol against r²SCAN+rVV10": {"on_each_member's_sign": {"agree": 3, "disagree": 0, "too_close_to_tell": 1}, "on_each_pair's_order": {"agree": 5, "disagree": 0, "too_close_to_tell": 1}, "mean_difference": 0.0133, "mean_absolute_difference_as_percent_of_the_mean_size": 20.0, "mean_absolute_difference_in_changes_between_members_as_percent_of_their_mean_size": 10.6}, "LDA against r²SCAN+rVV10": {"on_each_member's_sign": {"agree": 3, "disagree": 0, "too_close_to_tell": 1}, "on_each_pair's_order": {"agree": 5, "disagree": 0, "too_close_to_tell": 1}, "mean_difference": 0.0157, "mean_absolute_difference_as_percent_of_the_mean_size": 23.8, "mean_absolute_difference_in_changes_between_members_as_percent_of_their_mean_size": 11.1}, "HSE06 against r²SCAN+rVV10": {"on_each_member's_sign": {"agree": 3, "disagree": 0, "too_close_to_tell": 1}, "on_each_pair's_order": {"agree": 5, "disagree": 0, "too_close_to_tell": 1}, "mean_difference": 0.0115, "mean_absolute_difference_as_percent_of_the_mean_size": 17.4, "mean_absolute_difference_in_changes_between_members_as_percent_of_their_mean_size": 6.6}}}, {"quantity": "the barrier of the step through the defect, as the mean of its two directions, less the clean wall's, in eV", "methods_and_checks": ["Plane-wave PAW DFT at 0 K in the DFT code. The structures are r²SCAN+rVV10's, and the other methods are single points on those, scaled to their own lattices. These barriers are for a periodic cell, and none has been checked against a measurement. In AlN eight defects' effects on one changed by 100% of their mean size, on average, in a cell of twice the area."], "members": [{"member": "−2%", "r²SCAN+rVV10": -0.278, "r²SCAN": -0.27, "PBEsol": -0.256, "LDA": -0.268, "HSE06": -0.284}, {"member": "0%", "r²SCAN+rVV10": -0.27, "r²SCAN": -0.264, "PBEsol": -0.249, "LDA": -0.261, "HSE06": -0.273}, {"member": "+2%", "r²SCAN+rVV10": -0.249, "r²SCAN": -0.245, "PBEsol": -0.229, "LDA": -0.239, "HSE06": -0.251}, {"member": "+4%", "r²SCAN+rVV10": -0.22, "r²SCAN": -0.219, "PBEsol": -0.2, "LDA": -0.208, "HSE06": -0.221}], "agreement": {"margin": 0.02, "all methods": {"on_each_member's_sign": {"agree": 4, "disagree": 0}, "on_each_pair's_order": {"agree": 4, "disagree": 0, "too_close_to_tell": 2}}, "r²SCAN against r²SCAN+rVV10": {"on_each_member's_sign": {"agree": 4, "disagree": 0}, "on_each_pair's_order": {"agree": 4, "disagree": 0, "too_close_to_tell": 2}, "mean_difference": 0.00475, "mean_absolute_difference_as_percent_of_the_mean_size": 1.9, "mean_absolute_difference_in_changes_between_members_as_percent_of_their_mean_size": 11.8}, "PBEsol against r²SCAN+rVV10": {"on_each_member's_sign": {"agree": 4, "disagree": 0}, "on_each_pair's_order": {"agree": 4, "disagree": 0, "too_close_to_tell": 2}, "mean_difference": 0.0208, "mean_absolute_difference_as_percent_of_the_mean_size": 8.2, "mean_absolute_difference_in_changes_between_members_as_percent_of_their_mean_size": 3.6}, "LDA against r²SCAN+rVV10": {"on_each_member's_sign": {"agree": 4, "disagree": 0}, "on_each_pair's_order": {"agree": 5, "disagree": 0, "too_close_to_tell": 1}, "mean_difference": 0.0103, "mean_absolute_difference_as_percent_of_the_mean_size": 4.0, "mean_absolute_difference_in_changes_between_members_as_percent_of_their_mean_size": 4.6}, "HSE06 against r²SCAN+rVV10": {"on_each_member's_sign": {"agree": 4, "disagree": 0}, "on_each_pair's_order": {"agree": 5, "disagree": 0, "too_close_to_tell": 1}, "mean_difference": -0.003, "mean_absolute_difference_as_percent_of_the_mean_size": 1.2, "mean_absolute_difference_in_changes_between_members_as_percent_of_their_mean_size": 8.2}}}, {"quantity": "the highest climb to pass the defect, in the harder direction, less the clean wall's barrier, in eV", "methods_and_checks": ["Plane-wave PAW DFT at 0 K in the DFT code. The structures are r²SCAN+rVV10's, and the other methods are single points on those, scaled to their own lattices. These barriers are for a periodic cell, and none has been checked against a measurement. In AlN eight defects' effects on one changed by 100% of their mean size, on average, in a cell of twice the area."], "members": [{"member": "−2%", "r²SCAN+rVV10": 0.126, "r²SCAN": 0.132, "PBEsol": 0.111, "LDA": 0.112, "HSE06": 0.119}, {"member": "0%", "r²SCAN+rVV10": 0.062, "r²SCAN": 0.055, "PBEsol": 0.079, "LDA": 0.082, "HSE06": 0.074}, {"member": "+2%", "r²SCAN+rVV10": 0.12, "r²SCAN": 0.111, "PBEsol": 0.13, "LDA": 0.136, "HSE06": 0.13}, {"member": "+4%", "r²SCAN+rVV10": 0.149, "r²SCAN": 0.141, "PBEsol": 0.153, "LDA": 0.161, "HSE06": 0.156}], "agreement": {"margin": 0.02, "all methods": {"on_each_member's_sign": {"agree": 4, "disagree": 0}, "on_each_pair's_order": {"agree": 4, "disagree": 1, "too_close_to_tell": 1}}, "r²SCAN against r²SCAN+rVV10": {"on_each_member's_sign": {"agree": 4, "disagree": 0}, "on_each_pair's_order": {"agree": 4, "disagree": 0, "too_close_to_tell": 2}, "mean_difference": -0.0045, "mean_absolute_difference_as_percent_of_the_mean_size": 6.6, "mean_absolute_difference_in_changes_between_members_as_percent_of_their_mean_size": 17.2}, "PBEsol against r²SCAN+rVV10": {"on_each_member's_sign": {"agree": 4, "disagree": 0}, "on_each_pair's_order": {"agree": 5, "disagree": 0, "too_close_to_tell": 1}, "mean_difference": 0.004, "mean_absolute_difference_as_percent_of_the_mean_size": 10.1, "mean_absolute_difference_in_changes_between_members_as_percent_of_their_mean_size": 38.2}, "LDA against r²SCAN+rVV10": {"on_each_member's_sign": {"agree": 4, "disagree": 0}, "on_each_pair's_order": {"agree": 5, "disagree": 0, "too_close_to_tell": 1}, "mean_difference": 0.0085, "mean_absolute_difference_as_percent_of_the_mean_size": 13.6, "mean_absolute_difference_in_changes_between_members_as_percent_of_their_mean_size": 39.7}, "HSE06 against r²SCAN+rVV10": {"on_each_member's_sign": {"agree": 4, "disagree": 0}, "on_each_pair's_order": {"agree": 5, "disagree": 0, "too_close_to_tell": 1}, "mean_difference": 0.0055, "mean_absolute_difference_as_percent_of_the_mean_size": 7.9, "mean_absolute_difference_in_changes_between_members_as_percent_of_their_mean_size": 22.5}}}]}